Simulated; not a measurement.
{"series": "Pairs of Si on a site of B with a defect on a site of B in zinc-blende BN, at the charge +2", "what_changes": "the partner", "about": "These values are gathered from the members' own records, and the series may have further members that aren't given here. A pair of members is compared in the methods that have both. The methods disagree on it if two put it in opposite orders, each by more than any stated margin, and it's otherwise too close to tell if one is within that margin. Signs are counted likewise. A percentage is null where the mean size is within the margin. Agreement between methods doesn't show that they're right.", "quantities": [{"quantity": "the relaxation volume with the Fermi level tied to the conduction band's edge, in Å³", "methods_and_checks": ["Plane-wave PAW DFT, from supercells' stresses, with each method on its own lattice. Against measurements, and as a share of their mean size, HSE06 missed the volumes of 12 dopants in Si, Ge, GaAs and diamond by 20% on average, the pressure shifts of 16 levels in Si, Ge, GaAs and InP by 19%, and the traceless dipoles of 6 defects in Si and diamond by 26%, with every clear sign right. Most of those levels' shifts are largely the band's own. No other host was checked, and so no oxide or nitride."], "members": [{"member": "C on a site of B", "note": "In the search this pair lay above its separated parts at every Fermi level, so it isn't bound, and would last only while they can't move.", "HSE06": 7.0, "DD-r²SCAN": 7.1, "r²SCAN": 7.3}, {"member": "Si on a site of B", "note": "In the search this pair lay above its separated parts at every Fermi level, so it isn't bound, and would last only while they can't move.", "HSE06": 15.0, "DD-r²SCAN": 15.0, "r²SCAN": 15.3}], "agreement": {"margin": 0.7, "all methods": {"on_each_member's_sign": {"agree": 2, "disagree": 0}, "on_each_pair's_order": {"agree": 1, "disagree": 0}}, "DD-r²SCAN against HSE06": {"on_each_member's_sign": {"agree": 2, "disagree": 0}, "on_each_pair's_order": {"agree": 1, "disagree": 0}, "mean_difference": 0.05, "mean_absolute_difference_as_percent_of_the_mean_size": 0.5, "mean_absolute_difference_in_changes_between_members_as_percent_of_their_mean_size": 1.2}, "r²SCAN against HSE06": {"on_each_member's_sign": {"agree": 2, "disagree": 0}, "on_each_pair's_order": {"agree": 1, "disagree": 0}, "mean_difference": 0.3, "mean_absolute_difference_as_percent_of_the_mean_size": 2.7, "mean_absolute_difference_in_changes_between_members_as_percent_of_their_mean_size": 0.0}}}]}